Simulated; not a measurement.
{"series": "Adsorption of EtSH on α-Al₂O₃(1-102)", "what_changes": "how the surface is ended", "about": "These values are gathered from the members' own records, and the series may have further members that aren't given here. A pair of members is compared in the methods that have both. The methods disagree on it if two put it in opposite orders, each by more than any stated margin, and it's otherwise too close to tell if one is within that margin. Signs are counted likewise. A percentage is null where the mean size is within the margin. Agreement between methods doesn't show that they're right.", "quantities": [{"quantity": "adsorption energy, in eV", "methods_and_checks": ["Plane-wave PAW DFT, with one adsorbate in a periodic slab's cell. A learned potential proposed the poses, r²SCAN+rVV10 relaxed the best, and the other functionals took its lowest structure, which they relaxed again on metals and left as it was elsewhere, so another form may be lower in them. Each value is for the lowest structure found in which the adsorbate stays whole, counted from the clean slab and the free adsorbate, and is negative for binding. A member that reacted in every start, or in effect in its lowest structure, is missing. Reactions weren't searched for and no barrier was calculated, so a member with no remark on a lower product may be only metastable too. Members can also differ in their cell, as each one's coverage shows, and unlike surfaces in their slab's thickness and in how fully they're ended."], "members": [{"member": "bare α-Al₂O₃(1-102)", "note": "0.8 per nm²; S bonded to the surface's Al at 2.44 Å, hydrogen-bonded; the search also met a lower product of a reaction, at -1.57 eV in r²SCAN+rVV10; its class is unchecked against measurements", "r²SCAN+rVV10": -1.31, "rev-vdW-DF2": -1.17, "RPBE-D3": -1.18, "HSE06-D3": -1.41, "ωB97M-V": -1.26}, {"member": "fluorinated α-Al₂O₃(1-102), with 8.2 terminal F and 8.2 bridging F per nm²", "note": "0.8 per nm²; S bonded to the surface's Al at 2.37 Å, hydrogen-bonded, with 2 Al–O and 1 Al–F bonds of the slab opened; counted from a metastable form of the clean slab; its class is unchecked against measurements", "r²SCAN+rVV10": -1.66, "rev-vdW-DF2": -1.48, "RPBE-D3": -1.44, "HSE06-D3": -1.62, "ωB97M-V": -1.6}, {"member": "hydroxylated α-Al₂O₃(1-102), with 4.1 terminal OH and 4.1 bridging OH per nm²", "note": "0.8 per nm²; S bonded to the surface's Al at 2.45 Å, hydrogen-bonded; counted from a metastable form of the clean slab; the search also met a lower product of a reaction, at -1.25 eV in r²SCAN+rVV10; its class is unchecked against measurements", "r²SCAN+rVV10": -1.19, "rev-vdW-DF2": -1.02, "RPBE-D3": -1.06, "HSE06-D3": -1.26, "ωB97M-V": -1.08}], "agreement": {"margin": 0.05, "all methods": {"on_each_member's_sign": {"agree": 3, "disagree": 0}, "on_each_pair's_order": {"agree": 3, "disagree": 0}}, "rev-vdW-DF2 against r²SCAN+rVV10": {"on_each_member's_sign": {"agree": 3, "disagree": 0}, "on_each_pair's_order": {"agree": 3, "disagree": 0}, "mean_difference": 0.163, "mean_absolute_difference_as_percent_of_the_mean_size": 11.8, "mean_absolute_difference_in_changes_between_members_as_percent_of_their_mean_size": 8.5}, "RPBE-D3 against r²SCAN+rVV10": {"on_each_member's_sign": {"agree": 3, "disagree": 0}, "on_each_pair's_order": {"agree": 3, "disagree": 0}, "mean_difference": 0.16, "mean_absolute_difference_as_percent_of_the_mean_size": 11.5, "mean_absolute_difference_in_changes_between_members_as_percent_of_their_mean_size": 19.1}, "HSE06-D3 against r²SCAN+rVV10": {"on_each_member's_sign": {"agree": 3, "disagree": 0}, "on_each_pair's_order": {"agree": 3, "disagree": 0}, "mean_difference": -0.0433, "mean_absolute_difference_as_percent_of_the_mean_size": 5.0, "mean_absolute_difference_in_changes_between_members_as_percent_of_their_mean_size": 29.8}, "ωB97M-V against r²SCAN+rVV10": {"on_each_member's_sign": {"agree": 3, "disagree": 0}, "on_each_pair's_order": {"agree": 3, "disagree": 0}, "mean_difference": 0.0733, "mean_absolute_difference_as_percent_of_the_mean_size": 5.3, "mean_absolute_difference_in_changes_between_members_as_percent_of_their_mean_size": 12.8}}}]}